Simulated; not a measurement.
{"series": "Substitutes for Pd, and its vacancy, at the 1/2⟨110⟩ edge dislocation in Pd", "what_changes": "the defect", "about": "These values are gathered from the members' own records, and the series may have further members that aren't given here. A pair of members is compared in the methods that have both. The methods disagree on it if two put it in opposite orders, each by more than any stated margin, and it's otherwise too close to tell if one is within that margin. Signs are counted likewise. A percentage is null where the mean size is within the margin. Agreement between methods doesn't show that they're right.", "quantities": [{"quantity": "the binding energy at the best place found, in eV (positive for attraction)", "methods_and_checks": ["Plane-wave PAW DFT, on periodic arrays of dislocations 1 to 4 nm apart. PBEsol relaxed the structures, or RPBE those of Fe, Co and Ni, and the other methods are single points. This kind of calculation narrowly missed its check against measurements. r²SCAN gave 9 of 13 bindings within a factor of 1.5 (median error 18%), while H in Al, N in Fe, O in Ta and Ag in Al were 36 to 70% too weak. Differences between like cases had 13 of 16 signs right, but a median error of 53%, where 50% was allowed. That covers only the hosts Al, Fe, Ni, Cu, Ag, Ta and W."], "members": [{"member": "vacancy"}, {"member": "Mg", "PBEsol": 0.13, "RPBE": 0.08}, {"member": "Al", "PBEsol": 0.12, "RPBE": 0.13}, {"member": "Si"}, {"member": "P"}, {"member": "S"}, {"member": "Ar"}, {"member": "Sc", "RPBE": 0.15}, {"member": "Ti", "note": "Its record lists doubts.", "PBEsol": 0.0, "RPBE": -0.03}, {"member": "V", "PBEsol": 0.08, "RPBE": 0.1}, {"member": "Cr", "PBEsol": 0.09, "RPBE": 0.04}, {"member": "Mn", "note": "Its record lists doubts.", "PBEsol": 0.02, "RPBE": -0.02}, {"member": "Fe", "note": "Its record lists doubts.", "PBEsol": 0.08, "RPBE": 0.06}, {"member": "Co", "note": "Its record lists doubts.", "PBEsol": 0.15, "RPBE": 0.1}, {"member": "Ni", "note": "Its record lists doubts.", "PBEsol": 0.2, "RPBE": 0.15}, {"member": "Cu", "PBEsol": 0.13, "RPBE": 0.1}, {"member": "Zn", "PBEsol": 0.09, "RPBE": 0.06}, {"member": "Ga", "PBEsol": 0.17, "RPBE": 0.15}, {"member": "Ge", "RPBE": 0.3}, {"member": "Y"}, {"member": "Zr", "RPBE": 0.15}, {"member": "Nb", "PBEsol": 0.06, "RPBE": 0.0}, {"member": "Mo", "note": "Its record lists doubts.", "PBEsol": -0.05, "RPBE": -0.1}, {"member": "Ru", "note": "Its record lists doubts.", "PBEsol": 0.02, "RPBE": 0.02}, {"member": "Rh", "PBEsol": 0.03, "RPBE": 0.04}, {"member": "Ag", "PBEsol": 0.14, "RPBE": 0.13}, {"member": "In", "RPBE": 0.14}, {"member": "Sn", "PBEsol": 0.2, "RPBE": 0.12}, {"member": "Sb", "RPBE": 0.14}, {"member": "Hf", "PBEsol": 0.2, "RPBE": 0.12}, {"member": "Ta", "PBEsol": 0.06, "RPBE": -0.01}, {"member": "W", "note": "Its record lists doubts.", "PBEsol": -0.04, "RPBE": -0.09}, {"member": "Re", "note": "Its record lists doubts.", "PBEsol": -0.03, "RPBE": 0.04}, {"member": "Os", "note": "Its record lists doubts.", "PBEsol": 0.01, "RPBE": 0.06}, {"member": "Ir", "note": "Its record lists doubts.", "PBEsol": 0.02, "RPBE": 0.05}, {"member": "Pt", "note": "Its record lists doubts.", "PBEsol": 0.0, "RPBE": 0.01}, {"member": "Au", "PBEsol": 0.12, "RPBE": 0.09}, {"member": "Bi"}]}]}